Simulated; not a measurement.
{"film": "amorphous In–Ga–Zn oxide (In:Ga:Zn = 2:1:1)", "defect": "one H in an oxygen vacancy", "series": "Single H atoms in oxygen vacancies in amorphous In–Ga–Zn oxide (In:Ga:Zn = 2:1:1), from site to site", "method": "Plane-wave PAW DFT in our DFT code, at the one k-point (¼, ¼, ¼) and at the film's own fixed lattice. r²SCAN found the structures, with the middle of a smooth cutoff at 330 eV in the searches and then at 540 eV. HSE06, DD-PBE0 and HISS are single points at those structures, at 510 eV. DD-PBE0 has 1/ε∞ = 0.267 of exact exchange, by the film's calculated ε∞, and HISS is a double range-separated hybrid. An even number of electrons was relaxed without spin, and then tested for a lower magnetic state in r²SCAN, but in the hybrids only at saddles with a narrow gap. \"HSE06, relaxed\" is no single point, but has each structure converged again in HSE06. At each charge DFT relaxed starting structures about the site, and for a full shell that stayed there a learned potential proposed more. The lowest form at the site was taken, which needn't be the lowest in the cell. Where hops were searched, it then settled, step by step, into any lower minimum that it reaches with its electrons kept, either over less than 0.2 eV or, if that minimum is no hop away, by a way no higher than its lowest hop. Values are for the settled form unless they say otherwise. Only forms with the H on metal were searched, and a hydroxyl beside trapped electrons may lie lower. Further electrons count as the defect's if a metal within 4.2 Å of the H has a good share of them, so their trap may be a new bond beside it. Some starts at −1 moved metals or an O by 1 to 3 Å to make room for one, and how fast such a form arises is unknown. The learned potential followed up only the first round of those starts, and only where that gave a new or lower form. A hop moves an O or H by over 1.5 Å to another site, or changes what an H is bonded to. It keeps any trapped electrons at every minimum and saddle on its way, and in r²SCAN has a barrier back of at least 0.15 eV. Its barrier is r²SCAN's highest saddle over the start, with no zero-point energy or correction for images. Where it has several, those within 0.1 eV of that one were tested too, and some lower ones, as where its prefactor is large. Its rate adds the waiting time over any of them that lengthens the wait by a quarter or more in some method. An untested one may still be the slowest. A rate is along that one way, and counts no time in any minimum but the start. A hop's end may fall further. A single hop may be undone, so these aren't the activation energies of diffusion. Climbing-image nudged elastic bands (NEBs) ran towards the likeliest neighbouring minima. A saddle was sought at each hump, and any that converged was relaxed down both sides, until saddles, or NEBs with no hump, joined the two ends, or a few rounds had run. The lowest hops found are given, with each sort of end in turn. Rates are from harmonic transition-state theory with quantum modes and no thermal expansion, times Skodje and Truhlar's tunnelling factor for a parabolic barrier. A prefactor is one saddle's rate divided by exp(−barrier/kT), so it includes the zero-point energy, which the barrier leaves out. Every method's rate has r²SCAN's prefactor, in which any other mode within 15 cm⁻¹ of zero counts as 15. The modes are the whole cell's, at the lower cutoff. Structures and charges are r²SCAN's. In, Ga and Zn count as bonded to O within 2.65, 2.35 and 2.5 Å, and to H within 2.45, 2.2 and 2.25. A bond to O is broken or made if it passes that by 0.15 Å on both sides. Coordinates are in Å from the O, the vacant site, the H or the middle of two H.", "film's_making": "The film is modelled by 8 cubic, periodic and stoichiometric cells of 171 atoms, with no surface and no hydrogen of their own. A learned potential cooled each from a melt, at 10 K/ps from 1,900 to 700 K, at no pressure. r²SCAN relaxed the cells to zero pressure, though a cube keeps a shear stress of about 1 GPa, and aged them: it put a vacancy (neutral, and +2) or a proton at each O, or a hydride beside each metal atom, relaxed, undid that and relaxed again, and kept any form that was over 0.04 eV lower with no O–O or metal–metal bond. A wider search can still find lower ones. A sputtered or ALD film isn't made so, and its structure may differ.", "known_errors": "At 34 sites r²SCAN's search was repeated with twice the effort and another seed. Of their 50 lowest barriers, 37 stayed within 0.05 eV. The rest moved by a median of 24%, and three several-fold, mostly as the defect began in another form. At the full cutoff and with opposite finite differences, 12 hops' r²SCAN prefactors moved by 0.08 of a decade (root mean square; 20%), but the harmonic approximation itself wasn't tested. Converged again in cells eight times as large, in r²SCAN at the lower cutoff, 61 barriers moved by 0.10 eV (root mean square; 12% of their mean), and most where the defect rearranges the film widely. Nine more had saddles whose filled level lay over r²SCAN's conduction edge or within 0.3 eV of it, and at least four of those ionised. Even with their electrons kept at the defect, the nine fell by 25% on average (17% in HSE06 at those structures), and two by over 75%. At the same structures, 31 r²SCAN barriers differed in VASP by 0.05 eV (root mean square; 6%). Against the RPA at the same structures, 36 barriers of defects with H were on average 12% lower in r²SCAN, and 7 to 8% in HSE06 and DD-PBE0, while HISS's scattered by 12%. For 24 of bare vacancies, the root mean square difference was 5% in HSE06 and DD-PBE0, 10% in r²SCAN and 14% in HISS.", "lab_check": "We found no measured barrier or rate that is known to be this defect's, so these values are unchecked. Models of films' anneals and transistors' drift that were built on like calculations have missed their tests against measurements.", "cell": {"atoms": "In36 Ga18 Zn18 O99", "side_Å": 13.0, "film's_density_g/cm³": 6.1}, "site": "cell 6, site 131 (In3), an O that was chosen at random, apart from its cell's others", "charges": [{"charge": "+1", "start": {"vacant_O_site_in_the_perfect_film": {"its_metals_(and_how_many_O_each_has)": "In at 2.02 Å (5 O), In at 2.06 Å (6 O), In at 2.12 Å (6 O)", "Bader_charge_e": -1.26, "electron's_potential_energy_over_the_mean_at_O_eV": 0.19}, "hydrogen_is": "H on metal", "hydrogen": [{"nearest_O_Å": 2.606, "its_metals": "In at 1.81 Å (4 O), In at 1.94 Å (5 O)", "Bader_charge_e": -0.44}]}, "search": "36 relaxations at neighbouring places, 17 NEBs and 19 saddles", "hops": [{"hop": "from H on metal to a hydroxyl", "saddles_on_the_way": 1, "H_moves_Å": [2.94], "film's_change": {"furthest_move": "Ga by 0.97 Å", "move_over_0.5_Å": "1 Ga", "bonds_broken": "1 Ga–O", "bonds_made": "1 Ga–O"}, "saddle": {"its_unstable_mode_moves_most": "H", "hydrogen": [{"nearest_O_Å": 1.426, "next_O_Å": 2.99, "between_those_O_Å": 3.93, "nearest_O's_metals": "Ga at 1.88 Å (4 O), Ga at 1.89 Å (4 O), In at 2.23 Å (5 O)", "its_metals": "In at 1.85 Å (4 O), In at 2.09 Å (5 O)", "Bader_charge_e": -0.05}], "atoms_within_3.5_Å_of_the_moving_H_xyz": "H 0.00 0.00 0.00; O -0.24 1.32 -0.48; In -0.13 -1.76 0.55; In 1.61 1.10 0.75; Ga -0.41 1.21 -2.36; Ga -1.39 2.35 0.59; O -2.24 -1.91 0.55; O 0.73 -0.09 -2.91; O 0.32 1.92 2.30; O -0.15 -2.72 -1.44; O 2.97 0.71 -0.88; O -2.04 0.30 -2.43; O -2.30 1.39 1.87; Zn -2.82 -1.11 -1.25; O -0.15 -1.90 2.68", "imaginary_wavenumber_cm⁻¹": 916}, "end": {"hydrogen_is": "a hydroxyl", "hydrogen": [{"nearest_O_Å": 0.967, "next_O_Å": 2.05, "between_those_O_Å": 2.76, "nearest_O's_metals": "Ga at 1.88 Å (4 O), In at 2.25 Å (5 O)", "Bader_charge_e": 0.57}], "trapped_electrons": {"of_the_highest_filled_level": "In with 4 O has 23% (and gains 0.68 e), In with 5 O has 13% (and gains 0.37 e)", "closest_of_those_metals": "In–In at 2.92 Å, against 3.56 in the perfect film"}}, "end_over_the_start_eV": {"r²SCAN": 0.02, "HSE06": 0.0, "DD-PBE0": 0.03, "HISS": 0.24, "HSE06, relaxed": 0.01}, "barrier_eV": {"r²SCAN": 1.04, "HSE06": 1.05, "DD-PBE0": 1.07, "HISS": 1.19, "HSE06, relaxed": 1.05}, "barrier's_range_across_methods": {"eV": 0.15, "percent_of_their_mean": 13}, "repeats": [{"method": "Exact exchange with RPA correlation in our DFT code, on r²SCAN's orbitals, with a screening cutoff of 200 eV and at the same k-point and structures. The program warns of so coarse a mesh, but in one InGaZnO₄ cell a 2×2×2 one moved a level and two barriers by under 0.01 eV (about 1% of a barrier).", "barrier_eV": 1.16}], "zero-point_change_eV": -0.07, "rates": {"100 °C": {"prefactor_THz": 75.0, "log10_of_the_rate_per_second": {"r²SCAN": -0.2, "HSE06": -0.4, "DD-PBE0": -0.6, "HISS": -2.2, "HSE06, relaxed": -0.3}, "range_in_decades": 2.0, "H's_rate_over_D's": 2.5}, "250 °C": {"prefactor_THz": 38.0, "log10_of_the_rate_per_second": {"r²SCAN": 3.5, "HSE06": 3.4, "DD-PBE0": 3.2, "HISS": 2.1, "HSE06, relaxed": 3.5}, "range_in_decades": 1.4, "H's_rate_over_D's": 1.9}, "400 °C": {"prefactor_THz": 29.0, "log10_of_the_rate_per_second": {"r²SCAN": 5.7, "HSE06": 5.6, "DD-PBE0": 5.4, "HISS": 4.6, "HSE06, relaxed": 5.6}, "range_in_decades": 1.1, "H's_rate_over_D's": 1.6}}}, {"hop": "from H on metal to a hydroxyl", "saddles_on_the_way": 1, "H_moves_Å": [2.76], "film's_change": {"furthest_move": "In by 1.00 Å", "move_over_0.5_Å": "1 In and 2 O", "bonds_broken": "1 In–O", "bonds_made": "2 In–O"}, "saddle": {"its_unstable_mode_moves_most": "H", "hydrogen": [{"nearest_O_Å": 1.56, "its_metals": "In at 1.99 Å (4 O), In at 2.07 Å (5 O)", "Bader_charge_e": -0.09}], "atoms_within_3.5_Å_of_the_moving_H_xyz": "H 0.00 0.00 0.00; O 0.07 1.44 0.60; In -0.35 -1.61 -1.13; In 1.44 0.95 -1.14; O -0.44 1.21 -2.20; O 2.44 0.39 0.70; In 1.50 -1.50 1.60; O -0.31 -2.49 0.96; O -2.56 1.51 0.12; Ga -1.56 2.33 -1.21; In -1.49 2.02 1.94; O -2.43 -1.77 -1.18; In 1.60 2.03 2.01", "imaginary_wavenumber_cm⁻¹": 1084}, "end": {"hydrogen_is": "a hydroxyl", "hydrogen": [{"nearest_O_Å": 0.969, "next_O_Å": 2.57, "between_those_O_Å": 2.61, "nearest_O's_metals": "In at 2.18 Å (5 O), In at 2.21 Å (5 O), In at 2.50 Å (5 O)", "Bader_charge_e": 0.53}], "trapped_electrons": {"of_the_highest_filled_level": "In with 4 O has 20% (and gains 0.64 e), In with 5 O has 13% (and gains 0.43 e)", "closest_of_those_metals": "In–In at 2.85 Å, against 3.56 in the perfect film"}}, "end_over_the_start_eV": {"r²SCAN": -0.47, "HSE06": -0.47, "DD-PBE0": -0.45, "HISS": -0.26, "HSE06, relaxed": -0.45}, "barrier_eV": {"r²SCAN": 1.04, "HSE06": 1.18, "DD-PBE0": 1.22, "HISS": 1.49, "HSE06, relaxed": 1.2}, "barrier's_range_across_methods": {"eV": 0.45, "percent_of_their_mean": 37}, "zero-point_change_eV": -0.12, "rates": {"100 °C": {"prefactor_THz": 640.0, "log10_of_the_rate_per_second": {"r²SCAN": 0.7, "HSE06": -1.2, "DD-PBE0": -1.7, "HISS": -5.4, "HSE06, relaxed": -1.4}, "range_in_decades": 6.1, "H's_rate_over_D's": 3.0}, "250 °C": {"prefactor_THz": 230.0, "log10_of_the_rate_per_second": {"r²SCAN": 4.3, "HSE06": 3.0, "DD-PBE0": 2.6, "HISS": 0.0, "HSE06, relaxed": 2.8}, "range_in_decades": 4.3, "H's_rate_over_D's": 2.0}, "400 °C": {"prefactor_THz": 150.0, "log10_of_the_rate_per_second": {"r²SCAN": 6.4, "HSE06": 5.3, "DD-PBE0": 5.0, "HISS": 3.0, "HSE06, relaxed": 5.2}, "range_in_decades": 3.4, "H's_rate_over_D's": 1.7}}}, {"hop": "H moves among the metals", "saddles_on_the_way": 1, "H_moves_Å": [3.42], "film's_change": {"furthest_move": "O by 0.95 Å", "move_over_0.5_Å": "2 O, 1 In and 1 Zn", "bonds_broken": "2 In–O and 1 Zn–O", "bonds_made": "1 In–O, 1 Ga–O and 1 Zn–O"}, "saddle": {"its_unstable_mode_moves_most": "H", "hydrogen": [{"nearest_O_Å": 2.246, "its_metals": "In at 1.83 Å (5 O), In at 2.13 Å (6 O)", "Bader_charge_e": -0.43}], "atoms_within_3.5_Å_of_the_moving_H_xyz": "H 0.00 0.00 0.00; In -0.34 -1.77 0.29; In 0.68 0.72 -1.88; O 1.68 1.49 -0.02; O -0.28 -1.39 -1.98; Zn 2.39 -0.25 0.52; O -0.51 -1.10 2.31; O -1.25 1.88 1.42; In 0.81 2.11 1.82; O 2.34 -1.09 -1.41; O -2.36 -1.83 -0.40; O -0.94 2.24 -1.94; In -2.16 0.16 2.38; O 2.31 -1.45 2.08; O 1.07 -3.28 -0.15; In -2.25 2.66 -0.28", "imaginary_wavenumber_cm⁻¹": 90}, "end": {"hydrogen_is": "H on metal", "hydrogen": [{"nearest_O_Å": 2.21, "its_metals": "Zn at 1.68 Å (4 O), In at 1.79 Å (5 O)", "Bader_charge_e": -0.42}]}, "end_over_the_start_eV": {"r²SCAN": 1.54, "HSE06": 1.54, "DD-PBE0": 1.55, "HISS": 1.57, "HSE06, relaxed": 1.55}, "barrier_eV": {"r²SCAN": 1.69, "HSE06": 1.72, "DD-PBE0": 1.72, "HISS": 1.8, "HSE06, relaxed": 1.72}, "barrier's_range_across_methods": {"eV": 0.1, "percent_of_their_mean": 6}, "zero-point_change_eV": -0.04, "rates": {"100 °C": {"prefactor_THz": 100.0, "log10_of_the_rate_per_second": {"r²SCAN": -8.9, "HSE06": -9.2, "DD-PBE0": -9.2, "HISS": -10.2, "HSE06, relaxed": -9.2}, "range_in_decades": 1.4, "H's_rate_over_D's": 1.2}, "250 °C": {"prefactor_THz": 92.0, "log10_of_the_rate_per_second": {"r²SCAN": -2.3, "HSE06": -2.6, "DD-PBE0": -2.6, "HISS": -3.3, "HSE06, relaxed": -2.6}, "range_in_decades": 1.0, "H's_rate_over_D's": 1.1}, "400 °C": {"prefactor_THz": 87.0, "log10_of_the_rate_per_second": {"r²SCAN": 1.3, "HSE06": 1.1, "DD-PBE0": 1.1, "HISS": 0.5, "HSE06, relaxed": 1.1}, "range_in_decades": 0.8, "H's_rate_over_D's": 1.1}}}]}], "note_on_the_runs": "A run of rough relaxations has up to four, with the time of all and the steps of the longest.", "run_times": ["rough r²SCAN relaxations of a search, in our DFT code, 9 runs (171 atoms): 349 to 508 s each on 8 vCPUs (AMD EPYC).", "rough r²SCAN bands, with their saddles and descents, in our DFT code, 17 runs (171 atoms): 174 to 1,775 s each on 8 vCPUs (AMD EPYC, Intel Xeon).", "r²SCAN saddle search and single point, in our DFT code, 3 runs (171 atoms): 277 to 334 s each on 8 vCPUs (AMD EPYC).", "single points in HSE06, DD-PBE0, HISS, with the search for lower states, in our DFT code, 6 runs (171 atoms): 41 to 59 s each on one H200.", "HSE06 saddle search and single point, in our DFT code, 3 runs (171 atoms): 31 to 37 s each on one H200.", "r²SCAN relaxation and single point, in our DFT code, 3 runs (171 atoms): 247 to 302 s each on 8 vCPUs (AMD EPYC).", "HSE06 relaxation and single point, in our DFT code, 3 runs (171 atoms): 23 to 29 s each on one H200.", "the whole cell's rough r²SCAN force constants, by finite differences, in our DFT code, 4 runs (171 atoms): 178 to 216 s each on one H200.", "single point with r²SCAN, then the RPA, in our DFT code, 2 runs (171 atoms): 93 to 96 s each on one H200."]}